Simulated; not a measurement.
{"material": "Pnma SrCaSi(100) on P-3m1 Nd₂O₃(0001)", "family": "junctions of semiconductors and insulators", "design": {"substrate": "Nd2O3", "film": "SrCaSi", "fit": 1}, "method": "One abrupt interface between two stoichiometric slabs in vacuum, at 0 K, with the film strained to the substrate. Indices are on the axes of each space group's standard setting. Each crystal was relaxed beforehand in r²SCAN+rVV10 in VASP. The learned potential PET-MAD ranked its faces and endings, and with D3 chose the arrangement, and but for magnetic metals and some other magnets set the film's thinning and inner displacements and each slab's far face, which DFT holds as they are. r²SCAN+rVV10 in our DFT code (PAW, 480 eV, dipole correction) relaxed up to 6 Å on each side of the interface, and the same atoms of each slab alone, for up to three pairs of endings. The values are those of the pair with the highest work of separation less the cost of its two cuts, which is the potential's less what the bare slabs gain in DFT. Band edges are those of the unstrained bulk crystals in HSE06, plus any spin–orbit shift from r²SCAN in VASP, lined up by the atoms' potentials in each slab's middle, and followed to the interface along any field there.", "check_against_measurements": {"summary": "The valence offsets were compared with published measurements on 103 pairs, whatever face was measured, and the conduction offsets on 40, many of them derived from measured gaps. They were 0.91 and 0.93 eV off (root mean square). Half of the valence offsets were within 0.38 eV, but 19 missed by over 1 eV, and the worst by 3.9 eV. Sorted afterwards, those with a face that is said to be made neutral by a partly filled plane, or with a warning of a field, did no better than predicting no change, and those with a gap of over 6 eV were about 1.2 eV off. The work and the dipole are unchecked. About a fifth of the library was added after this comparison: most of its magnets, ordered alloys and semimetals, every crystal of over 24 atoms, and those with Pr, Nd or a noble gas.", "properties": {"valence offset": {"bar": "missed, with a mean error in a change of 0.92 eV, against a bar of 0.35 and 1.76 for predicting no change", "least_change_taken_as_resolved": "0.95 eV"}, "conduction offset": {"bar": "missed, with a mean error in a change of 0.70 eV, against a bar of 0.35 and 1.42 for predicting no change", "least_change_taken_as_resolved": "0.95 eV"}}}, "warnings": ["The 4f electrons of Nd are held in the core, as for a trivalent atom, by pslibrary's PAW files with an added f projector that was set by agreement with VASP.", "In real Nd₂O₃, 4f levels can lie inside this gap, which may then be narrower by half an eV or more, and neither code has them.", "Nothing tests how far the two crystals would react in time, or whether this interface could be grown. Other faces, endings or oxygen contents can give very different values."], "caution": "Some of these results are doubtful; see the notes after them.", "substrate": {"formula": "Nd2O3", "space_group": "P-3m1", "lattice_lengths_A": [3.841, 3.841, 5.984], "face": "(0001)", "cells_in_the_ending": 1, "outer_planes_before_relaxing": "O, Nd at 0.6 Å, O at 2.1 Å", "on_the_relaxed_bare_face": "each element's outermost atom lies at a depth of 0.0 Å for O and 0.6 Å for Nd", "hse06_gap_eV": 5.27, "r2scan_rvv10_gap_without_spin_orbit_coupling_eV": 4.22, "spin_orbit_coupling_included": true, "bare_ionisation_energy_eV": 6.74, "bare_electron_affinity_eV": 1.46}, "film": {"formula": "SrCaSi", "space_group": "Pnma", "lattice_lengths_A": [8.066, 4.911, 9.105], "face": "(100)", "cells_in_the_ending": 1, "outer_planes_before_relaxing": "Sr, Ca at 1.0 Å, Si₂ at 1.8 Å, Ca at 2.7 Å", "on_the_relaxed_bare_face": "each element's outermost atom lies at a depth of 0.0 Å for Sr, 0.6 Å for Ca and 1.2 Å for Si", "note": "The lattice lengths are the unstrained crystal's, and the bare levels the strained film's.", "hse06_gap_eV": 0.84, "r2scan_rvv10_gap_without_spin_orbit_coupling_eV": 0.67, "spin_orbit_coupling_included": true, "bare_ionisation_energy_eV": 2.48, "bare_electron_affinity_eV": 1.64}, "fit": "2 cells of SrCaSi(100) on 7 of Nd₂O₃(0001), with [011] along [5-4-10], in 89.4 Å² and 212 atoms; the film is strained by +3.5% and −3.3% in the plane and +0.3% along its normal", "values": {"valence_offset_eV": 3.64, "conduction_offset_eV": -0.79, "work_of_separation_J_per_m2": 0.79, "shortest_distance_across_A": 2.27, "interface_dipole_eV": -0.62, "alignment": "straddling (type I), with the lower conduction edge in SrCaSi and the higher valence edge in SrCaSi"}, "standard_errors": {}, "definitions": {"valence_offset_eV": "The film's valence edge less the substrate's.", "conduction_offset_eV": "The film's conduction edge less the substrate's.", "work_of_separation_J_per_m2": "The energy to part the interface into two relaxed slabs, with the film still strained.", "shortest_distance_across_A": "The shortest distance between an atom of the substrate and one of the film.", "interface_dipole_eV": "How far joining raises the film's levels against the substrate's, from where a common vacuum level puts them."}, "search": ["the learned potential PET-MAD, with D3's dispersion, relaxed 32 placings, and has a work of separation of 0.85 J/m² for this one", "Nd₂O₃ ends, before relaxing and in one cell of its face, in O, Nd at 0.6 Å, O at 2.1 Å", "SrCaSi ends, before relaxing and in one cell of its face, in Sr, Ca at 1.0 Å, Si₂ at 1.8 Å, Ca at 2.7 Å", "the potential has no spin, and was given La in place of Nd"], "other_endings": [], "bonding": "shortest distance across 2.27 Å (Ca–O, the film's atom first); contacts within 1.17 times their covalent radii and 0.7 Å of both atoms' shortest: Ca–O 2.2 per nm² at 2.27–2.28 Å, Sr–O 3.4 per nm² at 2.37–2.86 Å, Si–Nd 2.2 per nm² at 3.40–3.47 Å", "structure": {"cell_A": [[-1.921, 9.98, 0.0], [-7.682, -6.653, 0.0], [0.0, 0.0, 61.44]], "symbols": "O Nd O Nd O O Nd O Nd O O Nd O Nd O O Nd O Nd O O Nd O Nd O O Nd O Nd O O Nd O Nd O O Nd O Nd O O Nd O Nd O O Nd O Nd O O Nd O Nd O O Nd O Nd O O Nd O Nd O O Nd O Nd O O Nd O Nd O O Nd O Nd O O Nd O Nd O O Nd O Nd O O Nd O Nd O O Nd O Nd O O Nd O Nd O O Nd O Nd O O Nd O Nd O O Nd O Nd O O Nd O Nd O O Nd O Nd O O Nd O Nd O O Nd O Nd O Sr Ca Si Si Ca Sr Sr Ca Si Si Ca Sr Sr Ca Si Si Ca Sr Sr Ca Si Si Ca Sr Sr Ca Si Si Ca Sr Sr Ca Si Si Ca Sr Sr Ca Si Si Ca Sr Sr Ca Si Si Ca Sr Sr Ca Si Si Ca Sr Sr Ca Si Si Ca Sr Sr Ca Si Si Ca Sr Sr Ca Si Si Ca Sr", "substrate_atoms": 140, "positions_from_the_learned_potential_A": [[-5.76, -1.11, 6.53], [-3.84, -2.22, 7.21], [-5.76, -3.32, 8.78], [-5.76, -1.11, 10.31], [-3.84, -2.22, 11.01], [-5.76, -1.11, 12.82], [-3.84, -2.22, 13.46], [-5.76, -3.33, 14.94], [-5.76, -1.11, 16.41], [-3.84, -2.22, 17.06], [-5.76, -1.11, 18.8], [-3.84, -2.22, 19.44], [-5.76, -3.33, 20.92], [-5.76, -1.11, 22.4], [-3.84, -2.22, 23.04], [-5.7, -1.13, 24.84], [-3.85, -2.31, 25.58], [-5.69, -3.36, 27.13], [-5.82, -1.06, 28.79], [-3.86, -2.29, 29.48], [-7.68, 2.22, 6.53], [-5.76, 1.11, 7.21], [-7.68, 0.01, 8.78], [-7.68, 2.22, 10.31], [-5.76, 1.11, 11.01], [-7.68, 2.22, 12.82], [-5.76, 1.11, 13.46], [-7.68, 0.0, 14.94], [-7.68, 2.22, 16.41], [-5.76, 1.11, 17.06], [-7.68, 2.22, 18.8], [-5.76, 1.11, 19.44], [-7.68, 0.0, 20.92], [-7.68, 2.22, 22.4], [-5.76, 1.11, 23.04], [-7.67, 2.19, 24.93], [-5.74, 1.07, 25.54], [-7.29, -0.06, 27.12], [-7.68, 2.23, 28.46], [-5.89, 1.23, 29.67], [-3.84, 2.22, 6.53], [-1.92, 1.11, 7.21], [-3.84, 0.01, 8.78], [-3.84, 2.22, 10.31], [-1.92, 1.11, 11.01], [-3.84, 2.22, 12.82], [-1.92, 1.11, 13.46], [-3.84, 0.0, 14.94], [-3.84, 2.22, 16.41], [-1.92, 1.11, 17.06], [-3.84, 2.22, 18.8], [-1.92, 1.11, 19.44], [-3.84, 0.0, 20.92], [-3.84, 2.22, 22.4], [-1.92, 1.11, 23.04], [-3.84, 2.21, 24.88], [-1.93, 1.09, 25.5], [-3.8, 0.04, 27.37], [-3.79, 2.15, 28.76], [-1.72, 1.09, 29.47], [-5.76, 5.54, 6.53], [-3.84, 4.43, 7.21], [-5.76, 3.33, 8.78], [-5.76, 5.54, 10.31], [-3.84, 4.44, 11.01], [-5.76, 5.54, 12.82], [-3.84, 4.44, 13.46], [-5.76, 3.33, 14.94], [-5.76, 5.54, 16.41], [-3.84, 4.44, 17.06], [-5.76, 5.54, 18.8], [-3.84, 4.44, 19.44], [-5.76, 3.33, 20.92], [-5.76, 5.54, 22.4], [-3.84, 4.44, 23.04], [-5.78, 5.51, 24.82], [-3.86, 4.43, 25.56], [-5.76, 3.29, 27.29], [-5.83, 5.42, 28.72], [-3.79, 4.34, 29.7], [-7.68, -4.44, 6.53], [-7.68, 4.43, 7.21], [-7.68, -6.65, 8.78], [-7.68, -4.44, 10.31], [-7.68, 4.44, 11.01], [-7.68, -4.44, 12.82], [-7.68, 4.44, 13.46], [0.0, 0.0, 14.94], [-7.68, -4.44, 16.41], [-7.68, 4.44, 17.06], [-7.68, -4.44, 18.8], [-7.68, 4.44, 19.44], [0.0, 0.0, 20.92], [-7.68, -4.44, 22.4], [-7.68, 4.44, 23.04], [-7.72, -4.35, 24.9], [-7.72, 4.45, 25.47], [-7.69, -6.45, 26.91], [-7.72, -4.36, 28.26], [-7.98, 4.36, 29.37], [-1.92, 5.54, 6.53], [-7.68, -2.22, 7.21], [-1.92, 3.33, 8.78], [-1.92, 5.54, 10.31], [-7.68, -2.22, 11.01], [-1.92, 5.54, 12.82], [-7.68, -2.22, 13.46], [-1.92, 3.33, 14.94], [-1.92, 5.54, 16.41], [-7.68, -2.22, 17.06], [-1.92, 5.54, 18.8], [-7.68, -2.22, 19.44], [-1.92, 3.33, 20.92], [-1.92, 5.54, 22.4], [-7.68, -2.22, 23.04], [-1.92, 5.57, 24.96], [-7.63, -2.12, 25.5], [-2.12, 3.35, 27.25], [-2.0, 5.48, 28.66], [-7.73, -2.23, 29.25], [-1.92, -1.11, 6.53], [-1.92, 7.76, 7.21], [-3.84, 6.66, 8.78], [-1.92, -1.11, 10.31], [-1.92, 7.76, 11.01], [-1.92, -1.11, 12.82], [-1.92, 7.76, 13.46], [-3.84, 6.65, 14.94], [-1.92, -1.11, 16.41], [-1.92, 7.76, 17.06], [-1.92, -1.11, 18.8], [-1.92, 7.76, 19.44], [-3.84, 6.65, 20.92], [-1.92, -1.11, 22.4], [-1.92, 7.76, 23.04], [-1.95, -1.15, 24.93], [-1.93, 7.81, 25.6], [-4.2, 6.32, 27.22], [-1.95, -1.11, 28.7], [-1.97, 7.72, 28.17], [-3.95, 1.74, 54.91], [-6.36, 4.52, 54.24], [-7.04, 1.43, 53.69], [-6.15, -3.48, 53.01], [-5.15, -0.75, 52.52], [-8.68, 3.32, 51.53], [-4.65, 2.56, 51.17], [-6.22, -3.4, 50.05], [-5.32, -0.56, 49.47], [-6.28, 4.43, 49.14], [-7.18, 1.61, 48.49], [-7.54, -5.74, 47.45], [-3.88, 1.67, 47.12], [-6.16, 4.3, 46.08], [-7.06, 1.48, 45.43], [-6.1, -3.51, 45.1], [-5.2, -0.69, 44.45], [-8.68, 3.33, 43.4], [-4.66, 2.57, 43.08], [-6.22, -3.38, 42.04], [-5.32, -0.56, 41.38], [-6.28, 4.43, 41.05], [-7.18, 1.61, 40.4], [-7.54, -5.74, 39.36], [-3.88, 1.67, 39.04], [-6.16, 4.3, 37.99], [-7.06, 1.48, 37.34], [-6.1, -3.51, 37.01], [-5.26, -0.67, 36.38], [-8.55, 3.41, 35.25], [-4.62, 2.6, 34.98], [-6.34, -3.29, 33.94], [-5.29, -0.56, 33.45], [-6.28, 4.52, 33.01], [-6.56, 1.5, 31.87], [-7.55, -5.73, 31.39], [-7.79, -1.59, 54.91], [-2.52, 7.85, 54.24], [-3.2, 4.76, 53.69], [-2.31, -0.15, 53.01], [-1.3, 2.57, 52.52], [-4.84, 6.65, 51.53], [-8.49, -0.77, 51.17], [-2.38, -0.07, 50.05], [-1.47, 2.76, 49.47], [-2.44, 7.75, 49.14], [-3.34, 4.93, 48.49], [-3.7, -2.42, 47.45], [-7.72, -1.65, 47.12], [-2.32, 7.63, 46.08], [-3.22, 4.81, 45.43], [-2.26, -0.18, 45.1], [-1.36, 2.64, 44.45], [-4.84, 6.66, 43.4], [-8.5, -0.75, 43.08], [-2.38, -0.06, 42.04], [-1.47, 2.76, 41.38], [-2.44, 7.75, 41.05], [-3.34, 4.93, 40.4], [-3.7, -2.42, 39.36], [-7.72, -1.65, 39.04], [-2.32, 7.63, 37.99], [-3.22, 4.81, 37.34], [-2.26, -0.18, 37.01], [-1.33, 2.7, 36.41], [-4.98, 6.6, 35.41], [-8.59, -0.64, 34.53], [-2.4, 0.04, 33.92], [-1.5, 2.79, 33.5], [-2.33, 7.8, 32.05], [-3.4, 4.49, 31.94], [-3.58, -2.53, 31.8]], "relaxed_positions_A": [[-5.76, -1.11, 6.53], [-3.84, -2.22, 7.21], [-5.76, -3.32, 8.78], [-5.76, -1.11, 10.31], [-3.84, -2.22, 11.01], [-5.76, -1.11, 12.82], [-3.84, -2.22, 13.46], [-5.76, -3.33, 14.94], [-5.76, -1.11, 16.41], [-3.84, -2.22, 17.06], [-5.76, -1.11, 18.8], [-3.84, -2.22, 19.44], [-5.76, -3.33, 20.92], [-5.76, -1.11, 22.4], [-3.84, -2.22, 23.04], [-5.7, -1.13, 24.76], [-3.86, -2.34, 25.49], [-5.72, -3.42, 26.89], [-5.81, -1.02, 28.54], [-3.91, -2.3, 29.22], [-7.68, 2.22, 6.53], [-5.76, 1.11, 7.21], [-7.68, 0.01, 8.78], [-7.68, 2.22, 10.31], [-5.76, 1.11, 11.01], [-7.68, 2.22, 12.82], [-5.76, 1.11, 13.46], [-7.68, 0.0, 14.94], [-7.68, 2.22, 16.41], [-5.76, 1.11, 17.06], [-7.68, 2.22, 18.8], [-5.76, 1.11, 19.44], [-7.68, 0.0, 20.92], [-7.68, 2.22, 22.4], [-5.76, 1.11, 23.04], [-7.67, 2.21, 24.82], [-5.73, 1.09, 25.43], [-7.25, 0.03, 26.92], [-7.69, 2.19, 28.28], [-5.86, 1.19, 29.41], [-3.84, 2.22, 6.53], [-1.92, 1.11, 7.21], [-3.84, 0.01, 8.78], [-3.84, 2.22, 10.31], [-1.92, 1.11, 11.01], [-3.84, 2.22, 12.82], [-1.92, 1.11, 13.46], [-3.84, 0.0, 14.94], [-3.84, 2.22, 16.41], [-1.92, 1.11, 17.06], [-3.84, 2.22, 18.8], [-1.92, 1.11, 19.44], [-3.84, 0.0, 20.92], [-3.84, 2.22, 22.4], [-1.92, 1.11, 23.04], [-3.84, 2.21, 24.77], [-1.93, 1.1, 25.41], [-3.88, 0.04, 27.14], [-3.76, 2.11, 28.56], [-1.75, 1.05, 29.19], [-5.76, 5.54, 6.53], [-3.84, 4.43, 7.21], [-5.76, 3.33, 8.78], [-5.76, 5.54, 10.31], [-3.84, 4.44, 11.01], [-5.76, 5.54, 12.82], [-3.84, 4.44, 13.46], [-5.76, 3.33, 14.94], [-5.76, 5.54, 16.41], [-3.84, 4.44, 17.06], [-5.76, 5.54, 18.8], [-3.84, 4.44, 19.44], [-5.76, 3.33, 20.92], [-5.76, 5.54, 22.4], [-3.84, 4.44, 23.04], [-5.77, 5.5, 24.73], [-3.86, 4.41, 25.48], [-5.81, 3.29, 27.06], [-5.85, 5.38, 28.55], [-3.86, 4.3, 29.43], [-7.68, -4.44, 6.53], [-7.68, 4.43, 7.21], [-7.68, -6.65, 8.78], [-7.68, -4.44, 10.31], [-7.68, 4.44, 11.01], [-7.68, -4.44, 12.82], [-7.68, 4.44, 13.46], [0.0, 0.0, 14.94], [-7.68, -4.44, 16.41], [-7.68, 4.44, 17.06], [-7.68, -4.44, 18.8], [-7.68, 4.44, 19.44], [0.0, 0.0, 20.92], [-7.68, -4.44, 22.4], [-7.68, 4.44, 23.04], [-7.72, -4.34, 24.81], [-7.72, 4.46, 25.39], [-7.67, -6.41, 26.74], [-7.74, -4.39, 28.12], [-7.97, 4.36, 29.13], [-1.92, 5.54, 6.53], [-7.68, -2.22, 7.21], [-1.92, 3.33, 8.78], [-1.92, 5.54, 10.31], [-7.68, -2.22, 11.01], [-1.92, 5.54, 12.82], [-7.68, -2.22, 13.46], [-1.92, 3.33, 14.94], [-1.92, 5.54, 16.41], [-7.68, -2.22, 17.06], [-1.92, 5.54, 18.8], [-7.68, -2.22, 19.44], [-1.92, 3.33, 20.92], [-1.92, 5.54, 22.4], [-7.68, -2.22, 23.04], [-1.91, 5.57, 24.92], [-7.61, -2.12, 25.45], [-2.18, 3.2, 27.05], [-2.07, 5.53, 28.52], [-7.75, -2.18, 28.77], [-1.92, -1.11, 6.53], [-1.92, 7.76, 7.21], [-3.84, 6.66, 8.78], [-1.92, -1.11, 10.31], [-1.92, 7.76, 11.01], [-1.92, -1.11, 12.82], [-1.92, 7.76, 13.46], [-3.84, 6.65, 14.94], [-1.92, -1.11, 16.41], [-1.92, 7.76, 17.06], [-1.92, -1.11, 18.8], [-1.92, 7.76, 19.44], [-3.84, 6.65, 20.92], [-1.92, -1.11, 22.4], [-1.92, 7.76, 23.04], [-1.95, -1.15, 24.88], [-1.9, 7.82, 25.49], [-4.22, 6.28, 27.06], [-1.95, -1.16, 28.52], [-1.98, 7.71, 27.87], [-3.96, 1.75, 54.69], [-6.38, 4.53, 54.01], [-7.05, 1.44, 53.47], [-6.16, -3.47, 52.79], [-5.16, -0.74, 52.29], [-8.69, 3.33, 51.31], [-4.66, 2.57, 50.94], [-6.23, -3.39, 49.83], [-5.33, -0.55, 49.25], [-6.29, 4.44, 48.91], [-7.19, 1.62, 48.26], [-7.55, -5.73, 47.22], [-3.89, 1.68, 46.9], [-6.17, 4.31, 45.85], [-7.07, 1.49, 45.2], [-6.11, -3.5, 44.87], [-5.21, -0.68, 44.22], [-8.69, 3.34, 43.17], [-4.67, 2.58, 42.85], [-6.23, -3.37, 41.81], [-5.33, -0.55, 41.16], [-6.29, 4.44, 40.83], [-7.19, 1.62, 40.18], [-7.55, -5.73, 39.13], [-3.89, 1.68, 38.81], [-6.17, 4.31, 37.76], [-7.07, 1.49, 37.11], [-6.11, -3.5, 36.79], [-5.3, -0.64, 36.16], [-8.58, 3.49, 35.15], [-4.67, 2.64, 34.73], [-6.35, -3.28, 33.67], [-5.28, -0.56, 33.24], [-6.32, 4.52, 32.71], [-6.5, 1.46, 31.58], [-7.43, -5.81, 31.22], [-7.81, -1.58, 54.69], [-2.53, 7.86, 54.01], [-3.21, 4.77, 53.47], [-2.32, -0.14, 52.79], [-1.32, 2.58, 52.29], [-4.85, 6.66, 51.31], [-8.51, -0.75, 50.94], [-2.39, -0.06, 49.83], [-1.49, 2.78, 49.25], [-2.45, 7.76, 48.91], [-3.35, 4.95, 48.26], [-3.71, -2.4, 47.22], [-7.73, -1.64, 46.9], [-2.33, 7.64, 45.85], [-3.23, 4.82, 45.2], [-2.27, -0.17, 44.87], [-1.37, 2.65, 44.22], [-4.85, 6.67, 43.17], [-8.52, -0.74, 42.85], [-2.39, -0.04, 41.81], [-1.49, 2.78, 41.16], [-2.45, 7.76, 40.83], [-3.35, 4.95, 40.18], [-3.71, -2.4, 39.13], [-7.73, -1.64, 38.81], [-2.33, 7.64, 37.76], [-3.23, 4.82, 37.11], [-2.27, -0.17, 36.79], [-1.37, 2.75, 36.15], [-5.03, 6.63, 35.24], [-8.62, -0.62, 34.2], [-2.46, 0.11, 33.71], [-1.5, 2.8, 33.2], [-2.25, 7.63, 31.27], [-3.45, 4.45, 31.66], [-3.57, -2.52, 31.55]], "largest_force_eV_per_A": 0.028}, "notes_on_the_results": {"warnings": ["The joined cell has rearranged, moving an atom of Si in SrCaSi by 1.5 Å, and another search could end elsewhere."]}, "run_times": ["structure search with the learned potential PET-MAD and D3 (212 atoms): 260 s on 16 vCPUs (AMD EPYC).", "r²SCAN+rVV10 potentials and edges of a bulk crystal in our DFT code, 2 runs (5 to 12 atoms): 6 to 8 s each on 16 vCPUs (AMD EPYC).", "HSE06 band edges of a bulk crystal in our DFT code (5 atoms): 29 s on 16 vCPUs (AMD EPYC).", "HSE06 band edges of a bulk crystal in our DFT code (12 atoms): 9 s on 16 vCPUs (AMD EPYC).", "r²SCAN+rVV10 relaxation of a slab in our DFT code, 3 runs (72 to 212 atoms): 102 to 1,026 s each on 16 vCPUs (AMD EPYC, Intel Xeon).", "r²SCAN+rVV10 single point of a slab in our DFT code (212 atoms): 575 s on 60 vCPUs (Intel Xeon).", "r²SCAN+rVV10 single point of a slab in our DFT code, 2 runs (72 to 140 atoms): 49 to 198 s each on 16 vCPUs (AMD EPYC)."]}